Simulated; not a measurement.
{"series": "Thermal ALD from Ni(Me-amd)2 and Al(CH3CH(CH2)CH3)3", "what_changes": "the film or its face", "about": "These values are gathered from the members' own records, and the series may have further members that aren't given here. A pair of members is compared in the methods that have both. The methods disagree on it if two put it in opposite orders, each by more than any stated margin, and it's otherwise too close to tell if one is within that margin. Signs are counted likewise. A percentage is null where the mean size is within the margin. Agreement between methods doesn't show that they're right.", "quantities": [{"quantity": "the lowest temperature at which the precursor by itself goes on depositing its metal, or a carbide, nitride, oxide or phosphide of it, in K", "methods_and_checks": ["Our own mean-field simulations of thermal ALD on one face of the film, every 25 °C from 50 to 650 °C, with rate constants from plane-wave DFT: rev-vdW-DF2's structures and vibrations, and each functional's single points. Doses are 10 Pa of the precursor for 2 s and 100 Pa of each co-reactant for 10 s. optB88-vdW is close kin to rev-vdW-DF2, and RPBE has no dispersion, which can give a molecule a false barrier to landing. The model has only the film's own surface and buries free carbon only where a quantity says so, so it can miss the decomposition that ends a real window. It assumes that by-products never return, so that an uphill cycle can run, that a dose of Si or B limits itself, and that just one layer of a compound film can react in a cycle, and mixes freely. It also assumes that H and a co-reactant's own species don't crowd the precursor's, though in DFT's layers they do. Many windows rest on that, so a note gives rev-vdW-DF2's value with shared crowding where it differs. Each cycle has its own list of steps, whose choice can change a carbon-bearing precursor's growth hundreds of times, and decide whether there is any. A full layer can jam, since a step's products need their whole size in it, which can give a false lack of growth. Growth can be very sensitive to those sizes: making one residue 7% smaller cut one cycle's a hundredfold, and giving fragments that differ only in H their own sizes, in place of one, moved some onsets by over 200 K, in several functionals alike. Growth counts as the film's where it's near its composition, the precursor doesn't go on depositing with its residues, and no one foreign solid stays favoured, with over one atom a nm² of its foreign elements on the face, through all the doses (in unlimited growth, the precursor's) of the last cycle, or of most of the last ones where they swing. One usually is after some dose, so a real film may be impure. Growth doesn't count as self-limited where a longer dose of the precursor, or of a co-reactant with Al or Zn, was found to raise the deposit steeply, to several layers. All four functionals put every checked deposition from a halide, a carbonyl or RuO4 too far uphill, by about half of its enthalpy's mean size, so a lack of growth, or etching, may be false even where they agree. This model missed our pass mark against published processes (70% of each outcome right, and temperatures within 50 K, better than guessing their median and 75% in order). So did an earlier version, whose cases guided its changes. It ran at its own doses, on flat faces, and is fitted to no case, but wasn't built blind to any. Growth counted, self-limited or not, at any temperature that the paper tried, unless one foreign solid stayed favoured. The figures are rev-vdW-DF2's. Its new cases are too few for a pass. Of 6 processes that grew the metal, it grew it in 3, but all of those are just old cases with one more dose. In 6 that grew an oxide or a nitride, it grew no metal, but nothing else either. For 7 precursors, its temperatures of decomposition were a mean 219 K from the published ones (42% of the absolute temperature; +162 K with its sign), or 120 K (23%; +40 K) if their carbon can become graphite, against 85 K for guessing their median. Many of the published ones are only upper bounds, and one is disputed. On the old cases, which are no test of the changes, it grew the metal in 19 of the 24 that did (RPBE in 4, and rev-vdW-DF2 in 2 if every adsorbate crowds every other), and wrongly in 3 of the 11 that didn't. It was off by 78 K (16%; +58 K) in 18 lowest reported temperatures of growth, against 47 K for guessing, and by 267 K (50%; +255 K) in 8 of decomposition, or 126 K (24%; +37 K) with graphite, against 86 K. Temperatures outside 50 to 650 °C count as those ends, and without graphite 9 of the 15 precursors didn't decompose below 650 °C. Most of the processes that grew the metal burn the ligands of Ru, Rh or Ir, and none confirms the model's growth from a chloride, or of a silicide or an aluminide. The model also missed our pass mark on published processes for Co, Cu, Ni, Pt, W and four nitrides, with no silicide or aluminide among them. They were listed beforehand, but the model was then changed after runs on closely related cycles, and a few weren't calculated. In rev-vdW-DF2 it grew the metal in 13 of 15 that did (7 if every adsorbate crowds every other, and 4 in RPBE), though two of those were only a Cu precursor's own decomposition. The count stayed at 13 until more of nitrogen's steps were added, which made it 14, but that came after these results had been seen, so the gain is no test. It grew the metal in just 2 of 12 more that had been set aside as poorer tests. It grew a conducting nitride in 2 of 10 that did, and only from 450 °C. Of 28 that gave an oxide, another nitride or nothing, it wrongly grew the conductor in 11 (4 with that crowding), and nothing in 14. With O₂ or O₃ as the only co-reactant, all 12 processes of Co, Cu, Ni and W really gave oxides, but it gave the metal in 7. It was off by a mean 122 K (23% of the absolute temperature; +89 K with its sign) in 11 lowest reported temperatures of growth, most of all on the nitrides, against 79 K for guessing their median. In 11 temperatures of decomposition, many only bounds and none on Cu or Ni, it was off by 264 K (51%; +264 K), or 135 K (26%; +84 K) with graphite, against 66 K. Those figures count as 650 °C the 2 that didn't grow below that, and the 7 that didn't decompose (1 with graphite)."], "members": [{"member": "NiAl(100)", "note": "Perhaps lower in rev-vdW-DF2. With shared crowding, 448 K. Any metal from the precursor by itself grows at this compound face's rates, though it would soon cover the face, so such growth may be false. As the precursor lands, a ligand already lets go of much of its hold on the metal, so its binding includes that, and its first barriers aren't those of the whole molecule. Whether a search finds such a form is partly chance, and can make similar precursors' binding differ by over 2 eV. The precursor's carbon has no sink in the model's main runs, so any that stays shuts the face, and limits the growth by assumption. A lack of deposition by the precursor alone, or a window's upper end, is therefore no sign that it's stable. In the other limit, if its carbon can also become graphite with no barrier, which may be too easy, the precursor alone first goes on depositing at 50 °C in rev-vdW-DF2. Only bare C atoms and chains become graphite, so any other fragments can jam the face, and delay that by over 100 K. Near or below the simulated amounts of NH*, DFT's layers rebuild the face or react, so their saturation is unsure, and a real face may go on reacting.", "r²SCAN+rVV10": 373.0, "optB88-vdW": 348.0, "RPBE": 348.0}, {"member": "NiAl(110)", "note": "With shared crowding, 398 K. Any metal from the precursor by itself grows at this compound face's rates, though it would soon cover the face, so such growth may be false. As the precursor lands, a ligand already lets go of much of its hold on the metal, so its binding includes that, and its first barriers aren't those of the whole molecule. Whether a search finds such a form is partly chance, and can make similar precursors' binding differ by over 2 eV. The precursor's carbon has no sink in the model's main runs, so any that stays shuts the face, and limits the growth by assumption. A lack of deposition by the precursor alone, or a window's upper end, is therefore no sign that it's stable. In the other limit, if its carbon can also become graphite with no barrier, which may be too easy, the precursor alone first goes on depositing at 75 °C in rev-vdW-DF2. Only bare C atoms and chains become graphite, so any other fragments can jam the face, and delay that by over 100 K.", "rev-vdW-DF2": 348.0, "r²SCAN+rVV10": 598.0, "optB88-vdW": 398.0, "RPBE": 473.0}, {"member": "Ni₂Al₃(10-11)", "note": "No temperature can be given in r²SCAN+rVV10 and optB88-vdW. With shared crowding, none. Any metal from the precursor by itself grows at this compound face's rates, though it would soon cover the face, so such growth may be false. As the precursor lands, a ligand already lets go of much of its hold on the metal, so its binding includes that, and its first barriers aren't those of the whole molecule. Whether a search finds such a form is partly chance, and can make similar precursors' binding differ by over 2 eV. The precursor's carbon has no sink in the model's main runs, so any that stays shuts the face, and limits the growth by assumption. A lack of deposition by the precursor alone, or a window's upper end, is therefore no sign that it's stable. In the other limit, if its carbon can also become graphite with no barrier, which may be too easy, the precursor alone first goes on depositing at 100 °C in rev-vdW-DF2. Only bare C atoms and chains become graphite, so any other fragments can jam the face, and delay that by over 100 K. Near or below the simulated amounts of C* and N*, DFT's layers rebuild the face or react, so their saturation is unsure, and a real face may go on reacting.", "rev-vdW-DF2": 373.0, "RPBE": 373.0}]}, {"quantity": "the lowest temperature at which one dose of the precursor by itself leaves a C atom a nm² in broken ligands, in K", "methods_and_checks": ["Our own mean-field simulations of thermal ALD on one face of the film, every 25 °C from 50 to 650 °C, with rate constants from plane-wave DFT: rev-vdW-DF2's structures and vibrations, and each functional's single points. Doses are 10 Pa of the precursor for 2 s and 100 Pa of each co-reactant for 10 s. optB88-vdW is close kin to rev-vdW-DF2, and RPBE has no dispersion, which can give a molecule a false barrier to landing. The model has only the film's own surface and buries free carbon only where a quantity says so, so it can miss the decomposition that ends a real window. It assumes that by-products never return, so that an uphill cycle can run, that a dose of Si or B limits itself, and that just one layer of a compound film can react in a cycle, and mixes freely. It also assumes that H and a co-reactant's own species don't crowd the precursor's, though in DFT's layers they do. Many windows rest on that, so a note gives rev-vdW-DF2's value with shared crowding where it differs. Each cycle has its own list of steps, whose choice can change a carbon-bearing precursor's growth hundreds of times, and decide whether there is any. A full layer can jam, since a step's products need their whole size in it, which can give a false lack of growth. Growth can be very sensitive to those sizes: making one residue 7% smaller cut one cycle's a hundredfold, and giving fragments that differ only in H their own sizes, in place of one, moved some onsets by over 200 K, in several functionals alike. Growth counts as the film's where it's near its composition, the precursor doesn't go on depositing with its residues, and no one foreign solid stays favoured, with over one atom a nm² of its foreign elements on the face, through all the doses (in unlimited growth, the precursor's) of the last cycle, or of most of the last ones where they swing. One usually is after some dose, so a real film may be impure. Growth doesn't count as self-limited where a longer dose of the precursor, or of a co-reactant with Al or Zn, was found to raise the deposit steeply, to several layers. All four functionals put every checked deposition from a halide, a carbonyl or RuO4 too far uphill, by about half of its enthalpy's mean size, so a lack of growth, or etching, may be false even where they agree. This model missed our pass mark against published processes (70% of each outcome right, and temperatures within 50 K, better than guessing their median and 75% in order). So did an earlier version, whose cases guided its changes. It ran at its own doses, on flat faces, and is fitted to no case, but wasn't built blind to any. Growth counted, self-limited or not, at any temperature that the paper tried, unless one foreign solid stayed favoured. The figures are rev-vdW-DF2's. Its new cases are too few for a pass. Of 6 processes that grew the metal, it grew it in 3, but all of those are just old cases with one more dose. In 6 that grew an oxide or a nitride, it grew no metal, but nothing else either. For 7 precursors, its temperatures of decomposition were a mean 219 K from the published ones (42% of the absolute temperature; +162 K with its sign), or 120 K (23%; +40 K) if their carbon can become graphite, against 85 K for guessing their median. Many of the published ones are only upper bounds, and one is disputed. On the old cases, which are no test of the changes, it grew the metal in 19 of the 24 that did (RPBE in 4, and rev-vdW-DF2 in 2 if every adsorbate crowds every other), and wrongly in 3 of the 11 that didn't. It was off by 78 K (16%; +58 K) in 18 lowest reported temperatures of growth, against 47 K for guessing, and by 267 K (50%; +255 K) in 8 of decomposition, or 126 K (24%; +37 K) with graphite, against 86 K. Temperatures outside 50 to 650 °C count as those ends, and without graphite 9 of the 15 precursors didn't decompose below 650 °C. Most of the processes that grew the metal burn the ligands of Ru, Rh or Ir, and none confirms the model's growth from a chloride, or of a silicide or an aluminide. The model also missed our pass mark on published processes for Co, Cu, Ni, Pt, W and four nitrides, with no silicide or aluminide among them. They were listed beforehand, but the model was then changed after runs on closely related cycles, and a few weren't calculated. In rev-vdW-DF2 it grew the metal in 13 of 15 that did (7 if every adsorbate crowds every other, and 4 in RPBE), though two of those were only a Cu precursor's own decomposition. The count stayed at 13 until more of nitrogen's steps were added, which made it 14, but that came after these results had been seen, so the gain is no test. It grew the metal in just 2 of 12 more that had been set aside as poorer tests. It grew a conducting nitride in 2 of 10 that did, and only from 450 °C. Of 28 that gave an oxide, another nitride or nothing, it wrongly grew the conductor in 11 (4 with that crowding), and nothing in 14. With O₂ or O₃ as the only co-reactant, all 12 processes of Co, Cu, Ni and W really gave oxides, but it gave the metal in 7. It was off by a mean 122 K (23% of the absolute temperature; +89 K with its sign) in 11 lowest reported temperatures of growth, most of all on the nitrides, against 79 K for guessing their median. In 11 temperatures of decomposition, many only bounds and none on Cu or Ni, it was off by 264 K (51%; +264 K), or 135 K (26%; +84 K) with graphite, against 66 K. Those figures count as 650 °C the 2 that didn't grow below that, and the 7 that didn't decompose (1 with graphite)."], "members": [{"member": "NiAl(100)", "note": "Perhaps lower in rev-vdW-DF2, r²SCAN+rVV10, optB88-vdW and RPBE. Any metal from the precursor by itself grows at this compound face's rates, though it would soon cover the face, so such growth may be false. As the precursor lands, a ligand already lets go of much of its hold on the metal, so its binding includes that, and its first barriers aren't those of the whole molecule. Whether a search finds such a form is partly chance, and can make similar precursors' binding differ by over 2 eV. The precursor's carbon has no sink in the model's main runs, so any that stays shuts the face, and limits the growth by assumption. A lack of deposition by the precursor alone, or a window's upper end, is therefore no sign that it's stable. In the other limit, if its carbon can also become graphite with no barrier, which may be too easy, the precursor alone first goes on depositing at 50 °C in rev-vdW-DF2. Only bare C atoms and chains become graphite, so any other fragments can jam the face, and delay that by over 100 K. Near or below the simulated amounts of NH*, DFT's layers rebuild the face or react, so their saturation is unsure, and a real face may go on reacting."}, {"member": "NiAl(110)", "note": "None up to 923 K in RPBE. Perhaps lower in r²SCAN+rVV10. With shared crowding, 398 K. Any metal from the precursor by itself grows at this compound face's rates, though it would soon cover the face, so such growth may be false. As the precursor lands, a ligand already lets go of much of its hold on the metal, so its binding includes that, and its first barriers aren't those of the whole molecule. Whether a search finds such a form is partly chance, and can make similar precursors' binding differ by over 2 eV. The precursor's carbon has no sink in the model's main runs, so any that stays shuts the face, and limits the growth by assumption. A lack of deposition by the precursor alone, or a window's upper end, is therefore no sign that it's stable. In the other limit, if its carbon can also become graphite with no barrier, which may be too easy, the precursor alone first goes on depositing at 75 °C in rev-vdW-DF2. Only bare C atoms and chains become graphite, so any other fragments can jam the face, and delay that by over 100 K.", "rev-vdW-DF2": 348.0, "optB88-vdW": 398.0}, {"member": "Ni₂Al₃(10-11)", "note": "Perhaps lower in rev-vdW-DF2, r²SCAN+rVV10, optB88-vdW and RPBE. Any metal from the precursor by itself grows at this compound face's rates, though it would soon cover the face, so such growth may be false. As the precursor lands, a ligand already lets go of much of its hold on the metal, so its binding includes that, and its first barriers aren't those of the whole molecule. Whether a search finds such a form is partly chance, and can make similar precursors' binding differ by over 2 eV. The precursor's carbon has no sink in the model's main runs, so any that stays shuts the face, and limits the growth by assumption. A lack of deposition by the precursor alone, or a window's upper end, is therefore no sign that it's stable. In the other limit, if its carbon can also become graphite with no barrier, which may be too easy, the precursor alone first goes on depositing at 100 °C in rev-vdW-DF2. Only bare C atoms and chains become graphite, so any other fragments can jam the face, and delay that by over 100 K. Near or below the simulated amounts of C* and N*, DFT's layers rebuild the face or react, so their saturation is unsure, and a real face may go on reacting."}]}, {"quantity": "the lowest temperature at which the precursor by itself goes on depositing if its carbon can also become graphite with no barrier, in K", "methods_and_checks": ["Our own mean-field simulations of thermal ALD on one face of the film, every 25 °C from 50 to 650 °C, with rate constants from plane-wave DFT: rev-vdW-DF2's structures and vibrations, and each functional's single points. Doses are 10 Pa of the precursor for 2 s and 100 Pa of each co-reactant for 10 s. optB88-vdW is close kin to rev-vdW-DF2, and RPBE has no dispersion, which can give a molecule a false barrier to landing. The model has only the film's own surface and buries free carbon only where a quantity says so, so it can miss the decomposition that ends a real window. It assumes that by-products never return, so that an uphill cycle can run, that a dose of Si or B limits itself, and that just one layer of a compound film can react in a cycle, and mixes freely. It also assumes that H and a co-reactant's own species don't crowd the precursor's, though in DFT's layers they do. Many windows rest on that, so a note gives rev-vdW-DF2's value with shared crowding where it differs. Each cycle has its own list of steps, whose choice can change a carbon-bearing precursor's growth hundreds of times, and decide whether there is any. A full layer can jam, since a step's products need their whole size in it, which can give a false lack of growth. Growth can be very sensitive to those sizes: making one residue 7% smaller cut one cycle's a hundredfold, and giving fragments that differ only in H their own sizes, in place of one, moved some onsets by over 200 K, in several functionals alike. Growth counts as the film's where it's near its composition, the precursor doesn't go on depositing with its residues, and no one foreign solid stays favoured, with over one atom a nm² of its foreign elements on the face, through all the doses (in unlimited growth, the precursor's) of the last cycle, or of most of the last ones where they swing. One usually is after some dose, so a real film may be impure. Growth doesn't count as self-limited where a longer dose of the precursor, or of a co-reactant with Al or Zn, was found to raise the deposit steeply, to several layers. All four functionals put every checked deposition from a halide, a carbonyl or RuO4 too far uphill, by about half of its enthalpy's mean size, so a lack of growth, or etching, may be false even where they agree. This model missed our pass mark against published processes (70% of each outcome right, and temperatures within 50 K, better than guessing their median and 75% in order). So did an earlier version, whose cases guided its changes. It ran at its own doses, on flat faces, and is fitted to no case, but wasn't built blind to any. Growth counted, self-limited or not, at any temperature that the paper tried, unless one foreign solid stayed favoured. The figures are rev-vdW-DF2's. Its new cases are too few for a pass. Of 6 processes that grew the metal, it grew it in 3, but all of those are just old cases with one more dose. In 6 that grew an oxide or a nitride, it grew no metal, but nothing else either. For 7 precursors, its temperatures of decomposition were a mean 219 K from the published ones (42% of the absolute temperature; +162 K with its sign), or 120 K (23%; +40 K) if their carbon can become graphite, against 85 K for guessing their median. Many of the published ones are only upper bounds, and one is disputed. On the old cases, which are no test of the changes, it grew the metal in 19 of the 24 that did (RPBE in 4, and rev-vdW-DF2 in 2 if every adsorbate crowds every other), and wrongly in 3 of the 11 that didn't. It was off by 78 K (16%; +58 K) in 18 lowest reported temperatures of growth, against 47 K for guessing, and by 267 K (50%; +255 K) in 8 of decomposition, or 126 K (24%; +37 K) with graphite, against 86 K. Temperatures outside 50 to 650 °C count as those ends, and without graphite 9 of the 15 precursors didn't decompose below 650 °C. Most of the processes that grew the metal burn the ligands of Ru, Rh or Ir, and none confirms the model's growth from a chloride, or of a silicide or an aluminide. The model also missed our pass mark on published processes for Co, Cu, Ni, Pt, W and four nitrides, with no silicide or aluminide among them. They were listed beforehand, but the model was then changed after runs on closely related cycles, and a few weren't calculated. In rev-vdW-DF2 it grew the metal in 13 of 15 that did (7 if every adsorbate crowds every other, and 4 in RPBE), though two of those were only a Cu precursor's own decomposition. The count stayed at 13 until more of nitrogen's steps were added, which made it 14, but that came after these results had been seen, so the gain is no test. It grew the metal in just 2 of 12 more that had been set aside as poorer tests. It grew a conducting nitride in 2 of 10 that did, and only from 450 °C. Of 28 that gave an oxide, another nitride or nothing, it wrongly grew the conductor in 11 (4 with that crowding), and nothing in 14. With O₂ or O₃ as the only co-reactant, all 12 processes of Co, Cu, Ni and W really gave oxides, but it gave the metal in 7. It was off by a mean 122 K (23% of the absolute temperature; +89 K with its sign) in 11 lowest reported temperatures of growth, most of all on the nitrides, against 79 K for guessing their median. In 11 temperatures of decomposition, many only bounds and none on Cu or Ni, it was off by 264 K (51%; +264 K), or 135 K (26%; +84 K) with graphite, against 66 K. Those figures count as 650 °C the 2 that didn't grow below that, and the 7 that didn't decompose (1 with graphite)."], "members": [{"member": "NiAl(100)", "note": "Perhaps lower in rev-vdW-DF2. With shared crowding, 448 K. Any metal from the precursor by itself grows at this compound face's rates, though it would soon cover the face, so such growth may be false. As the precursor lands, a ligand already lets go of much of its hold on the metal, so its binding includes that, and its first barriers aren't those of the whole molecule. Whether a search finds such a form is partly chance, and can make similar precursors' binding differ by over 2 eV. The precursor's carbon has no sink in the model's main runs, so any that stays shuts the face, and limits the growth by assumption. A lack of deposition by the precursor alone, or a window's upper end, is therefore no sign that it's stable. In the other limit, if its carbon can also become graphite with no barrier, which may be too easy, the precursor alone first goes on depositing at 50 °C in rev-vdW-DF2. Only bare C atoms and chains become graphite, so any other fragments can jam the face, and delay that by over 100 K. Near or below the simulated amounts of NH*, DFT's layers rebuild the face or react, so their saturation is unsure, and a real face may go on reacting.", "r²SCAN+rVV10": 373.0, "optB88-vdW": 348.0, "RPBE": 348.0}, {"member": "NiAl(110)", "note": "With shared crowding, 398 K. Any metal from the precursor by itself grows at this compound face's rates, though it would soon cover the face, so such growth may be false. As the precursor lands, a ligand already lets go of much of its hold on the metal, so its binding includes that, and its first barriers aren't those of the whole molecule. Whether a search finds such a form is partly chance, and can make similar precursors' binding differ by over 2 eV. The precursor's carbon has no sink in the model's main runs, so any that stays shuts the face, and limits the growth by assumption. A lack of deposition by the precursor alone, or a window's upper end, is therefore no sign that it's stable. In the other limit, if its carbon can also become graphite with no barrier, which may be too easy, the precursor alone first goes on depositing at 75 °C in rev-vdW-DF2. Only bare C atoms and chains become graphite, so any other fragments can jam the face, and delay that by over 100 K.", "rev-vdW-DF2": 348.0, "r²SCAN+rVV10": 598.0, "optB88-vdW": 398.0, "RPBE": 473.0}, {"member": "Ni₂Al₃(10-11)", "note": "No temperature can be given in r²SCAN+rVV10 and optB88-vdW. With shared crowding, none. Any metal from the precursor by itself grows at this compound face's rates, though it would soon cover the face, so such growth may be false. As the precursor lands, a ligand already lets go of much of its hold on the metal, so its binding includes that, and its first barriers aren't those of the whole molecule. Whether a search finds such a form is partly chance, and can make similar precursors' binding differ by over 2 eV. The precursor's carbon has no sink in the model's main runs, so any that stays shuts the face, and limits the growth by assumption. A lack of deposition by the precursor alone, or a window's upper end, is therefore no sign that it's stable. In the other limit, if its carbon can also become graphite with no barrier, which may be too easy, the precursor alone first goes on depositing at 100 °C in rev-vdW-DF2. Only bare C atoms and chains become graphite, so any other fragments can jam the face, and delay that by over 100 K. Near or below the simulated amounts of C* and N*, DFT's layers rebuild the face or react, so their saturation is unsure, and a real face may go on reacting.", "rev-vdW-DF2": 373.0, "RPBE": 373.0}]}, {"quantity": "the width of the film's window of self-limited growth up to 400 °C, in K (25 for each temperature in it)", "methods_and_checks": ["Our own mean-field simulations of thermal ALD on one face of the film, every 25 °C from 50 to 650 °C, with rate constants from plane-wave DFT: rev-vdW-DF2's structures and vibrations, and each functional's single points. Doses are 10 Pa of the precursor for 2 s and 100 Pa of each co-reactant for 10 s. optB88-vdW is close kin to rev-vdW-DF2, and RPBE has no dispersion, which can give a molecule a false barrier to landing. The model has only the film's own surface and buries free carbon only where a quantity says so, so it can miss the decomposition that ends a real window. It assumes that by-products never return, so that an uphill cycle can run, that a dose of Si or B limits itself, and that just one layer of a compound film can react in a cycle, and mixes freely. It also assumes that H and a co-reactant's own species don't crowd the precursor's, though in DFT's layers they do. Many windows rest on that, so a note gives rev-vdW-DF2's value with shared crowding where it differs. Each cycle has its own list of steps, whose choice can change a carbon-bearing precursor's growth hundreds of times, and decide whether there is any. A full layer can jam, since a step's products need their whole size in it, which can give a false lack of growth. Growth can be very sensitive to those sizes: making one residue 7% smaller cut one cycle's a hundredfold, and giving fragments that differ only in H their own sizes, in place of one, moved some onsets by over 200 K, in several functionals alike. Growth counts as the film's where it's near its composition, the precursor doesn't go on depositing with its residues, and no one foreign solid stays favoured, with over one atom a nm² of its foreign elements on the face, through all the doses (in unlimited growth, the precursor's) of the last cycle, or of most of the last ones where they swing. One usually is after some dose, so a real film may be impure. Growth doesn't count as self-limited where a longer dose of the precursor, or of a co-reactant with Al or Zn, was found to raise the deposit steeply, to several layers. All four functionals put every checked deposition from a halide, a carbonyl or RuO4 too far uphill, by about half of its enthalpy's mean size, so a lack of growth, or etching, may be false even where they agree. This model missed our pass mark against published processes (70% of each outcome right, and temperatures within 50 K, better than guessing their median and 75% in order). So did an earlier version, whose cases guided its changes. It ran at its own doses, on flat faces, and is fitted to no case, but wasn't built blind to any. Growth counted, self-limited or not, at any temperature that the paper tried, unless one foreign solid stayed favoured. The figures are rev-vdW-DF2's. Its new cases are too few for a pass. Of 6 processes that grew the metal, it grew it in 3, but all of those are just old cases with one more dose. In 6 that grew an oxide or a nitride, it grew no metal, but nothing else either. For 7 precursors, its temperatures of decomposition were a mean 219 K from the published ones (42% of the absolute temperature; +162 K with its sign), or 120 K (23%; +40 K) if their carbon can become graphite, against 85 K for guessing their median. Many of the published ones are only upper bounds, and one is disputed. On the old cases, which are no test of the changes, it grew the metal in 19 of the 24 that did (RPBE in 4, and rev-vdW-DF2 in 2 if every adsorbate crowds every other), and wrongly in 3 of the 11 that didn't. It was off by 78 K (16%; +58 K) in 18 lowest reported temperatures of growth, against 47 K for guessing, and by 267 K (50%; +255 K) in 8 of decomposition, or 126 K (24%; +37 K) with graphite, against 86 K. Temperatures outside 50 to 650 °C count as those ends, and without graphite 9 of the 15 precursors didn't decompose below 650 °C. Most of the processes that grew the metal burn the ligands of Ru, Rh or Ir, and none confirms the model's growth from a chloride, or of a silicide or an aluminide. The model also missed our pass mark on published processes for Co, Cu, Ni, Pt, W and four nitrides, with no silicide or aluminide among them. They were listed beforehand, but the model was then changed after runs on closely related cycles, and a few weren't calculated. In rev-vdW-DF2 it grew the metal in 13 of 15 that did (7 if every adsorbate crowds every other, and 4 in RPBE), though two of those were only a Cu precursor's own decomposition. The count stayed at 13 until more of nitrogen's steps were added, which made it 14, but that came after these results had been seen, so the gain is no test. It grew the metal in just 2 of 12 more that had been set aside as poorer tests. It grew a conducting nitride in 2 of 10 that did, and only from 450 °C. Of 28 that gave an oxide, another nitride or nothing, it wrongly grew the conductor in 11 (4 with that crowding), and nothing in 14. With O₂ or O₃ as the only co-reactant, all 12 processes of Co, Cu, Ni and W really gave oxides, but it gave the metal in 7. It was off by a mean 122 K (23% of the absolute temperature; +89 K with its sign) in 11 lowest reported temperatures of growth, most of all on the nitrides, against 79 K for guessing their median. In 11 temperatures of decomposition, many only bounds and none on Cu or Ni, it was off by 264 K (51%; +264 K), or 135 K (26%; +84 K) with graphite, against 66 K. Those figures count as 650 °C the 2 that didn't grow below that, and the 7 that didn't decompose (1 with graphite)."], "members": [{"member": "NiAl(100)", "note": "Any metal from the precursor by itself grows at this compound face's rates, though it would soon cover the face, so such growth may be false. As the precursor lands, a ligand already lets go of much of its hold on the metal, so its binding includes that, and its first barriers aren't those of the whole molecule. Whether a search finds such a form is partly chance, and can make similar precursors' binding differ by over 2 eV. The precursor's carbon has no sink in the model's main runs, so any that stays shuts the face, and limits the growth by assumption. A lack of deposition by the precursor alone, or a window's upper end, is therefore no sign that it's stable. In the other limit, if its carbon can also become graphite with no barrier, which may be too easy, the precursor alone first goes on depositing at 50 °C in rev-vdW-DF2. Only bare C atoms and chains become graphite, so any other fragments can jam the face, and delay that by over 100 K. At 50 and 400 °C in optB88-vdW the cycles don't settle, but swing, and their mean is given. Such swings need the model's uniform layer, and may not be real. In rev-vdW-DF2 at 200 °C a dose converts or removes nearly all of the main solid in the one layer within reach, so with a deeper reach it might go on. Near or below the simulated amounts of NH*, DFT's layers rebuild the face or react, so their saturation is unsure, and a real face may go on reacting.", "rev-vdW-DF2": 0.0, "r²SCAN+rVV10": 0.0, "optB88-vdW": 0.0, "RPBE": 0.0}, {"member": "NiAl(110)", "note": "Any metal from the precursor by itself grows at this compound face's rates, though it would soon cover the face, so such growth may be false. As the precursor lands, a ligand already lets go of much of its hold on the metal, so its binding includes that, and its first barriers aren't those of the whole molecule. Whether a search finds such a form is partly chance, and can make similar precursors' binding differ by over 2 eV. The precursor's carbon has no sink in the model's main runs, so any that stays shuts the face, and limits the growth by assumption. A lack of deposition by the precursor alone, or a window's upper end, is therefore no sign that it's stable. In the other limit, if its carbon can also become graphite with no barrier, which may be too easy, the precursor alone first goes on depositing at 75 °C in rev-vdW-DF2. Only bare C atoms and chains become graphite, so any other fragments can jam the face, and delay that by over 100 K. At 50 °C in rev-vdW-DF2, where no growth is given, Ni starts to deposit within 200 more cycles, though perhaps not as the pure film. A functional was run so long at one temperature at most, so growth may start late at others too. At 175 to 250 °C in r²SCAN+rVV10 the cycles don't settle, but swing, and their mean is given. Such swings need the model's uniform layer, and may not be real.", "rev-vdW-DF2": 0.0, "r²SCAN+rVV10": 0.0, "optB88-vdW": 0.0, "RPBE": 0.0}, {"member": "Ni₂Al₃(10-11)", "note": "Any metal from the precursor by itself grows at this compound face's rates, though it would soon cover the face, so such growth may be false. As the precursor lands, a ligand already lets go of much of its hold on the metal, so its binding includes that, and its first barriers aren't those of the whole molecule. Whether a search finds such a form is partly chance, and can make similar precursors' binding differ by over 2 eV. The precursor's carbon has no sink in the model's main runs, so any that stays shuts the face, and limits the growth by assumption. A lack of deposition by the precursor alone, or a window's upper end, is therefore no sign that it's stable. In the other limit, if its carbon can also become graphite with no barrier, which may be too easy, the precursor alone first goes on depositing at 100 °C in rev-vdW-DF2. Only bare C atoms and chains become graphite, so any other fragments can jam the face, and delay that by over 100 K. At 100 °C in RPBE, where no growth is given, Ni starts to deposit within 200 more cycles, though perhaps not as the pure film. A functional was run so long at one temperature at most, so growth may start late at others too. At 350 °C in r²SCAN+rVV10 the cycles don't settle, but swing, and their mean is given. Such swings need the model's uniform layer, and may not be real. Near or below the simulated amounts of C* and N*, DFT's layers rebuild the face or react, so their saturation is unsure, and a real face may go on reacting.", "rev-vdW-DF2": 0.0, "r²SCAN+rVV10": 0.0, "optB88-vdW": 0.0, "RPBE": 0.0}], "agreement": {"margin": 25.0, "all methods but RPBE": {"on_each_member's_sign": {"agree": 0, "disagree": 0, "too_close_to_tell": 3}, "on_each_pair's_order": {"agree": 0, "disagree": 0, "too_close_to_tell": 3}}, "all methods": {"on_each_member's_sign": {"agree": 0, "disagree": 0, "too_close_to_tell": 3}, "on_each_pair's_order": {"agree": 0, "disagree": 0, "too_close_to_tell": 3}}, "r²SCAN+rVV10 against rev-vdW-DF2": {"on_each_member's_sign": {"agree": 0, "disagree": 0, "too_close_to_tell": 3}, "on_each_pair's_order": {"agree": 0, "disagree": 0, "too_close_to_tell": 3}, "mean_difference": 0.0, "mean_absolute_difference_as_percent_of_the_mean_size": null, "mean_absolute_difference_in_changes_between_members_as_percent_of_their_mean_size": null}, "optB88-vdW against rev-vdW-DF2": {"on_each_member's_sign": {"agree": 0, "disagree": 0, "too_close_to_tell": 3}, "on_each_pair's_order": {"agree": 0, "disagree": 0, "too_close_to_tell": 3}, "mean_difference": 0.0, "mean_absolute_difference_as_percent_of_the_mean_size": null, "mean_absolute_difference_in_changes_between_members_as_percent_of_their_mean_size": null}, "RPBE against rev-vdW-DF2": {"on_each_member's_sign": {"agree": 0, "disagree": 0, "too_close_to_tell": 3}, "on_each_pair's_order": {"agree": 0, "disagree": 0, "too_close_to_tell": 3}, "mean_difference": 0.0, "mean_absolute_difference_as_percent_of_the_mean_size": null, "mean_absolute_difference_in_changes_between_members_as_percent_of_their_mean_size": null}}}]}